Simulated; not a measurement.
{"series": "Grain boundaries in TiC (rock salt): symmetric tilt about [001]", "what_changes": "the tilt angle, which is 0° on (100)", "about": "These values are gathered from the members' own records, and the series may have further members that aren't given here. A pair of members is compared in the methods that have both. The methods disagree on it if two put it in opposite orders, each by more than any stated margin, and it's otherwise too close to tell if one is within that margin. Signs are counted likewise. A percentage is null where the mean size is within the margin. Agreement between methods doesn't show that they're right.", "quantities": [{"quantity": "the boundary's energy, in J/m²", "methods_and_checks": [{"for": ["28.1°, Σ17 (410)[001] symmetric tilt boundary", "36.9°, Σ5 (310)[001] symmetric tilt boundary", "67.4°, Σ13 (320)[001] symmetric tilt boundary"], "about": "DFT at 0 K in the DFT code, on the lowest form that a search with potentials found, but for any that was set aside. r²SCAN relaxed it, and PBEsol and RPBE are single points, scaled to their own bulk volumes. The boundary has the crystal's own composition. The parted faces keep the boundary's repeat, with no larger reconstruction, and may keep part of the boundary. A larger repeat or a further search may find a weaker cut. Our energies of conducting compounds' boundaries have no lab check, as we found no usable measurement."}, {"for": ["53.1°, Σ5 (210)[001] symmetric tilt boundary"], "about": "DFT at 0 K in the DFT code, on the lowest form that a search with potentials found, but for any that was set aside. r²SCAN relaxed it, and PBEsol and RPBE are single points, scaled to their own bulk volumes. The boundary has the crystal's own composition. The parted faces keep the boundary's repeat, or a small multiple of it, with no larger reconstruction, and may keep part of the boundary. A larger repeat or a further search may find a weaker cut. Our energies of conducting compounds' boundaries have no lab check, as we found no usable measurement."}], "members": [{"member": "28.1°, Σ17 (410)[001] symmetric tilt boundary", "r²SCAN": 2.643, "PBEsol": 2.646, "RPBE": 2.286}, {"member": "36.9°, Σ5 (310)[001] symmetric tilt boundary", "r²SCAN": 2.71, "PBEsol": 2.625, "RPBE": 2.312}, {"member": "53.1°, Σ5 (210)[001] symmetric tilt boundary", "r²SCAN": 2.34, "PBEsol": 2.184, "RPBE": 2.033}, {"member": "67.4°, Σ13 (320)[001] symmetric tilt boundary", "r²SCAN": 2.464, "PBEsol": 2.412, "RPBE": 2.184}], "agreement": {"margin": 0.02, "all methods": {"on_each_member's_sign": {"agree": 4, "disagree": 0}, "on_each_pair's_order": {"agree": 5, "disagree": 1}}, "PBEsol against r²SCAN": {"on_each_member's_sign": {"agree": 4, "disagree": 0}, "on_each_pair's_order": {"agree": 5, "disagree": 1}, "mean_difference": -0.0725, "mean_absolute_difference_as_percent_of_the_mean_size": 2.9, "mean_absolute_difference_in_changes_between_members_as_percent_of_their_mean_size": 39.6}, "RPBE against r²SCAN": {"on_each_member's_sign": {"agree": 4, "disagree": 0}, "on_each_pair's_order": {"agree": 6, "disagree": 0}, "mean_difference": -0.335, "mean_absolute_difference_as_percent_of_the_mean_size": 13.2, "mean_absolute_difference_in_changes_between_members_as_percent_of_their_mean_size": 31.3}}}, {"quantity": "the work of separation, in J/m²", "methods_and_checks": [{"for": ["28.1°, Σ17 (410)[001] symmetric tilt boundary", "36.9°, Σ5 (310)[001] symmetric tilt boundary", "67.4°, Σ13 (320)[001] symmetric tilt boundary"], "about": "DFT at 0 K in the DFT code, on the lowest form that a search with potentials found, but for any that was set aside. r²SCAN relaxed it, and PBEsol and RPBE are single points, scaled to their own bulk volumes. The boundary has the crystal's own composition. The parted faces keep the boundary's repeat, with no larger reconstruction, and may keep part of the boundary. A larger repeat or a further search may find a weaker cut. Our energies of conducting compounds' boundaries have no lab check, as we found no usable measurement."}, {"for": ["53.1°, Σ5 (210)[001] symmetric tilt boundary"], "about": "DFT at 0 K in the DFT code, on the lowest form that a search with potentials found, but for any that was set aside. r²SCAN relaxed it, and PBEsol and RPBE are single points, scaled to their own bulk volumes. The boundary has the crystal's own composition. The parted faces keep the boundary's repeat, or a small multiple of it, with no larger reconstruction, and may keep part of the boundary. A larger repeat or a further search may find a weaker cut. Our energies of conducting compounds' boundaries have no lab check, as we found no usable measurement."}], "members": [{"member": "28.1°, Σ17 (410)[001] symmetric tilt boundary", "r²SCAN": 2.07, "PBEsol": 2.25, "RPBE": 1.49}, {"member": "36.9°, Σ5 (310)[001] symmetric tilt boundary", "r²SCAN": 2.42, "PBEsol": 2.67, "RPBE": 1.84}, {"member": "53.1°, Σ5 (210)[001] symmetric tilt boundary", "r²SCAN": 3.13, "PBEsol": 3.5, "RPBE": 2.42}, {"member": "67.4°, Σ13 (320)[001] symmetric tilt boundary", "r²SCAN": 2.97, "PBEsol": 3.34, "RPBE": 2.28}], "agreement": {"margin": 0.04, "all methods": {"on_each_member's_sign": {"agree": 4, "disagree": 0}, "on_each_pair's_order": {"agree": 6, "disagree": 0}}, "PBEsol against r²SCAN": {"on_each_member's_sign": {"agree": 4, "disagree": 0}, "on_each_pair's_order": {"agree": 6, "disagree": 0}, "mean_difference": 0.292, "mean_absolute_difference_as_percent_of_the_mean_size": 11.0, "mean_absolute_difference_in_changes_between_members_as_percent_of_their_mean_size": 18.5}, "RPBE against r²SCAN": {"on_each_member's_sign": {"agree": 4, "disagree": 0}, "on_each_pair's_order": {"agree": 6, "disagree": 0}, "mean_difference": -0.64, "mean_absolute_difference_as_percent_of_the_mean_size": 24.2, "mean_absolute_difference_in_changes_between_members_as_percent_of_their_mean_size": 13.4}}}, {"quantity": "the excess volume, in Å³/Å²", "methods_and_checks": [{"for": ["28.1°, Σ17 (410)[001] symmetric tilt boundary", "36.9°, Σ5 (310)[001] symmetric tilt boundary", "67.4°, Σ13 (320)[001] symmetric tilt boundary"], "about": "DFT at 0 K in the DFT code, on the lowest form that a search with potentials found, but for any that was set aside. r²SCAN relaxed it, and PBEsol and RPBE are single points, scaled to their own bulk volumes. The boundary has the crystal's own composition. The parted faces keep the boundary's repeat, with no larger reconstruction, and may keep part of the boundary. A larger repeat or a further search may find a weaker cut. Our energies of conducting compounds' boundaries have no lab check, as we found no usable measurement."}, {"for": ["53.1°, Σ5 (210)[001] symmetric tilt boundary"], "about": "DFT at 0 K in the DFT code, on the lowest form that a search with potentials found, but for any that was set aside. r²SCAN relaxed it, and PBEsol and RPBE are single points, scaled to their own bulk volumes. The boundary has the crystal's own composition. The parted faces keep the boundary's repeat, or a small multiple of it, with no larger reconstruction, and may keep part of the boundary. A larger repeat or a further search may find a weaker cut. Our energies of conducting compounds' boundaries have no lab check, as we found no usable measurement."}], "members": [{"member": "28.1°, Σ17 (410)[001] symmetric tilt boundary", "r²SCAN": 0.47}, {"member": "36.9°, Σ5 (310)[001] symmetric tilt boundary", "r²SCAN": 0.51}, {"member": "53.1°, Σ5 (210)[001] symmetric tilt boundary", "r²SCAN": 0.08}, {"member": "67.4°, Σ13 (320)[001] symmetric tilt boundary", "r²SCAN": 0.14}]}]}